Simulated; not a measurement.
{"formula": "Zr2VB6", "space_group": "P6/mmm", "property": "orbital make-up of the electronic states", "method": {"name": "r²SCAN, with Löwdin's projections of the states", "program": "our DFT code", "known_error": "In our tests on 61 crystals, our DFT code and VASP agreed within 0.05 eV on a centre and 1 point on a share nine times in ten, but another choice of orbitals often changes a share by 10 to 60% of itself, and typically moves a centre by 0.1 eV, or by 0.3 for an early metal's d and 0.7 for a metal's p."}, "notes": ["Our DFT code projects the states on free atoms' orbitals, made orthogonal by Löwdin's method, and our own script averages over energy, so counts and shares are approximate.", "A shell's centre is the mean energy of the middle 80% of its filled states, over all its element's atoms, and its marks are the means around their 10% and 90% points. Its count includes its share of the bonds, so a formally empty shell has one too.", "Energies are from the Fermi level, and states are counted down to −17 eV. A shell may have gaps between its marks, so its centre is a mean and needn't be a level. Weight in a distant band can pull a mark far out, and the centre too.", "Densities of states are of both spins, and are converged to about 5%, except beside narrow peaks and in dips. Those at the Fermi level are averaged over about 0.1 eV, so beside a steep edge they take in its tail.", "The rest of the states lies in shells that aren't named, such as most elements' outer s, or in no orbital, as between the atoms. Most metals' empty p shells aren't projected on, so their neighbours' counts and shares take in part of that weight.", "The remaining notes are on the crystal's structure and ground state.", "r²SCAN can give a metal moments that are too large, or that the real one lacks, and can choose the wrong order."], "values": {"filled_shells": {"Zr 4d": {"electrons_per_atom": 3.0, "centre_eV": -4.01, "lower_mark_eV": -9.5, "upper_mark_eV": -1.2}, "V 3d": {"electrons_per_atom": 3.8, "centre_eV": -2.52, "lower_mark_eV": -6.0, "upper_mark_eV": -0.5}, "B 2p": {"electrons_per_atom": 2.5, "centre_eV": -5.09, "lower_mark_eV": -9.7, "upper_mark_eV": -2.5}}, "states_at_the_fermi_level_per_eV_per_atom": 0.22, "mean_states_per_eV_per_atom_in_ranges_from_the_fermi_level": {"−1.5 to 0 eV": 0.17, "−0.3 to 0 eV": 0.18, "0 to 0.3 eV": 0.28, "0 to 1.5 eV": 0.33}, "shares_at_the_fermi_level_percent": {"V 3d": 47, "Zr 4d": 32, "B 2p": 19, "the rest": 2}, "states_at_the_fermi_level_per_eV_per_atom_of_its_element": {"Zr 4d": 0.32, "V 3d": 0.91, "B 2p": 0.062}}, "structure": {"cell": {"a": 5.369, "c": 3.457}, "sites": [["Zr", "2c", "1/3", "2/3", 0], ["V", "1a", 0, 0, 0], ["B", "6k", 0.3262, 0, 0.5]], "relaxed_in": "r²SCAN", "starting_structure": "a guess, made by putting other elements into a known structure and scaling its cell"}, "ground_state": {"method": "r²SCAN", "program": "our DFT code", "energy_above_hull_meV_per_atom": 71, "magnetic_order": "antiferromagnetic"}, "notes_on_the_results": {"notes": ["Within 1.5 eV of the Fermi level the density of states, per eV and atom and averaged over about 0.1 eV, is highest (0.46) at the upper end of that range. Within 1.5 eV of the Fermi level it is lowest (0.12) at −0.85 eV."]}, "run_times": {"this_property": ["Our DFT code, r²SCAN single point with density of states (36 atoms, 210 k-points, 912-point k-mesh for the density of states, spin-polarised): 2.1 min on 16 vCPUs (AMD EPYC)."]}}